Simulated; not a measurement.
{"formula": "CmI3", "space_group": "R-3", "property": "magnetic ordering temperature, exchange couplings and magnons", "method": {"name": "r²SCAN+rVV10 fit to collinear orders' energies, with a classical Monte Carlo", "program": "The DFT code and UppASD 6.0.2", "known_error": "Our tests had too few crystals with such spins to give its error."}, "notes": ["The couplings are from the energies of collinear orders, with the relaxed crystal held. 14 runs were made, in cells of up to 32 atoms. The k-meshes have 16 to 27 points.", "The Curie–Weiss temperature is much rougher than an ordering temperature, and can have the wrong sign where couplings compete.", "With the same couplings, quantum spins S would have mean-field and Curie–Weiss temperatures (S + 1)/S times as large as these classical ones.", "The remaining notes are on the crystal's structure and ground state.", "Nearly all the compounds of Cm from which the hull is built are copies of like elements' compounds, so a missing competing phase is likelier than usual.", "The gap of a halide in r²SCAN+rVV10 is typically 25 to 35% too narrow, by our tests.", "With spin–orbit coupling a gap in r²SCAN+rVV10 is usually too narrow, so it needn't be nearer the real one than the gap without.", "r²SCAN+rVV10 can choose the wrong magnetic order, or give one to a crystal that really has none."], "structure": {"cell": {"a": 7.626, "c": 20.905}, "sites": [["Cm", "6c", 0, 0, 0.1663], ["I", "18f", 0.001, 0.3415, 0.4148]], "relaxed_in": "r²SCAN+rVV10", "starting_structure": "a guess, made by putting other elements into another crystal's structure, with its cell estimated from like compounds, by learned potentials and a fit to DFT's volumes"}, "values": {"neel_temperature_K": null}, "ground_state": {"method": "r²SCAN+rVV10", "program": "dft", "energy_above_hull_meV_per_atom": 11, "magnetic_order": "antiferromagnetic"}, "notes_on_the_results": {"notes": ["Because of the f moments of Cm, none of the figures below is given as a value.", "They are fitted to E = −Σ J e·e over pairs of unit vectors, so a positive J favours parallel spins. There are 6 couplings, out to 8.8 Å, which take in those of longer bonds. Of the couplings, 3 are too small to tell from none, and taken as none. The fit misses the energies by 0.02 meV per spin, where those energies span 5.9 meV per spin. The spins are Cm 7.0 μB, by the orders' net moments. Spin–orbit coupling is left out, and the functional describes the f moments of Cm badly, so what follows may be far from the truth.", "The chief couplings in meV, each with the first atom's number of such neighbours and how their spins lie: Cm–Cm −1.95 (3 at 4.40 Å, opposed), −0.03 (6 at 7.63 Å, parallel), −0.02 (3 at 8.26 Å, opposed).", "All of one atom's couplings add up to: Cm +5.72 meV. In such a sum each counts as positive where it favours this order. In the model, parallel spins lie 5.9 meV per spin above this order, with the structure held.", "In the model this order is stable against every small turn, so no spiral, canting or other order lies lower.", "In a classical Monte Carlo (UppASD) it orders at 9.7 K, against 22 K in mean field. The Curie–Weiss temperature is −24 K for these classical spins.", "Magnons, by UppASD's linear spin-wave theory without anisotropy: their band is 1.6 meV wide, and long waves travel at 0.76 km/s in the fastest direction and 0.17 in the slowest.", "The remaining notes are on the crystal's structure and ground state.", "The crystal lies 11 meV per atom above another structure of this formula, one built by analogy with a form of CeI₃, in space group Cmcm."]}, "run_times": {"this_property": ["r²SCAN+rVV10 single point, 5 runs (spin-polarised): from 94 s (8 atoms, 3×3×3 k-mesh) to 3.0 min (16 atoms, 16 k-points) on 4 vCPUs (Intel Xeon), summing to 11 min.", "r²SCAN+rVV10 single point, 9 runs (spin-polarised): from 46 s (16 atoms, 18 k-points) to 3.1 min (32 atoms, 16 k-points) on 16 vCPUs (Intel Xeon), summing to 13 min.", "UppASD, classical Heisenberg Monte Carlo temperature scan with the model's ground state and spin waves (2 spins and 12 couplings per cell, supercells of some thousands of spins): 18 s on 16 vCPUs (AMD EPYC).", "Together these used 4.2 vCPU-hours."]}}